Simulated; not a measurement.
{"material": "P6₃/mmc NbSe₂(0001) on R-3m CuGaO₂(01-12)", "family": "metals on semiconductors and insulators", "design": {"substrate": "CuGaO2", "film": "NbSe2", "fit": 1}, "method": "One abrupt interface between two stoichiometric slabs in vacuum, at 0 K, with the film strained to the substrate. Indices are on the axes of each space group's standard setting. Each crystal was relaxed beforehand in r²SCAN+rVV10 in VASP. The learned potential PET-MAD ranked its faces and endings, and with D3 chose the arrangement, and but for magnetic metals and some other magnets set the film's thinning and inner displacements and each slab's far face, which DFT holds as they are. r²SCAN+rVV10 in our DFT code (PAW, 480 eV, dipole correction) relaxed up to 6 Å on each side of the interface, and the same atoms of each slab alone, for up to three pairs of endings. The values are those of the pair with the highest work of separation less the cost of its two cuts, which is the potential's less what the bare slabs gain in DFT. Band edges are those of the unstrained bulk crystals in HSE06, plus any spin–orbit shift from r²SCAN in VASP, lined up by the atoms' potentials in each slab's middle, and followed to the interface along any field there.", "check_against_measurements": {"summary": "The barriers were compared with published measurements on 249 pairs, whatever face was measured and with a pair's two barriers related by its measured gap, and were 0.45 eV off for electrons and 0.53 for holes (root mean square), with the largest misses on wide gaps. Their differences between two substrates under one metal beat predicting none, though for electrons only narrowly without the gaps of over 5 eV, but those between two metals on one substrate didn't: they were 0.44 eV off against 0.38, though 70% of those measured at 0.2 eV or more had the right sign. The works were compared with those of 62 pairs, mostly from liquid drops on ceramics or glass and then raised by 28% (the median by which the solid metals' calculated surface energies exceed their liquids' measured surface tensions), and were 0.76 J/m² too high on average, most of all on nitrides, SiC and diamond, and their differences were worse than predicting none (1.04 against 0.54 J/m²). The dipole is unchecked. Where two metals' barriers were calculated to differ by 0.65 eV or more, the measured difference was typically a third of that, so a ranking of metals is the calculation's, and may not hold in real contacts. The 25 electron barriers that were calculated at 0.6 eV or less, with 1.5 eV or more for holes, were 0.5 eV too low on average. About a fifth of the library was added after this comparison: most of its magnets, ordered alloys and semimetals, every crystal of over 24 atoms, and those with Pr, Nd or a noble gas. Eleven electron barriers with those metals, seven of them Cr's, were then 0.77 eV off, or 0.43 without Cr on BN, which was 2.2 eV too low. Three more were stopped unfinished.", "properties": {"electron barrier": {"bar": "missed, with an error in a change of substrate of 0.63 eV, against a bar of 0.40 and 1.31 for predicting no change", "least_change_taken_as_resolved": "0.65 eV"}, "hole barrier": {"bar": "missed, with an error in a change of substrate of 0.80 eV, against a bar of 0.40 and 1.71 for predicting no change", "least_change_taken_as_resolved": "0.8 eV"}}, "failed": {"a barrier's change between two metals on one substrate": "an error of 0.44 eV, against a bar of 0.40 and 0.38 for predicting no change", "work of separation": "an error in a change of 1.04 J/m², against a bar of 0.45 and 0.54 for predicting no change"}}, "known_limit": "Against measurements of liquid metals on crystals with a gap, this method's works of separation did worse than predicting no change. They are those of ideal, clean faces, and can be many times the measured ones, above all on diamond, SiC and nitrides. Our DFT code often warns that a k-mesh, which is shifted off Γ, lacks the crystal's symmetry. For 107 bulk crystals with that warning, the HSE06 gaps were within 0.1 eV of VASP's. Its effect on the slabs is untested.", "warnings": ["Nothing tests how far the two crystals would react in time, or whether this interface could be grown. Other faces, endings or oxygen contents can give very different values."], "substrate": {"formula": "CuGaO2", "space_group": "R-3m", "lattice_lengths_A": [2.96, 2.96, 17.18], "face": "(01-12)", "cells_in_the_ending": 1, "outer_planes_before_relaxing": "O, CuGa at 0.5 Å, O at 1.1 Å, O at 2.5 Å", "on_the_relaxed_bare_face": "each element's outermost atom lies at a depth of 0.0 Å for O, 0.6 Å for Cu and 0.6 Å for Ga", "hse06_gap_eV": 2.44, "r2scan_rvv10_gap_without_spin_orbit_coupling_eV": 1.27, "spin_orbit_coupling_included": true, "bare_ionisation_energy_eV": 5.92, "bare_electron_affinity_eV": 3.48}, "film": {"formula": "NbSe2", "space_group": "P6_3/mmc", "lattice_lengths_A": [3.467, 3.467, 12.687], "face": "(0001)", "cells_in_the_ending": 1, "outer_planes_before_relaxing": "Se, Nb at 1.7 Å", "on_the_relaxed_bare_face": "each element's outermost atom lies at a depth of 0.0 Å for Se and 1.7 Å for Nb", "note": "The lattice lengths are the unstrained crystal's, and the bare levels the strained film's.", "bare_work_function_eV": 5.75}, "fit": "7 cells of NbSe₂(0001) on 4 of CuGaO₂(01-12), with [1-100] along [2-1-10], in 70.8 Å² and 186 atoms; the film is strained by −1.4% and −1.5% in the plane and +0.9% along its normal", "values": {"electron_barrier_eV": 1.52, "hole_barrier_eV": 0.92, "work_of_separation_J_per_m2": 0.54, "shortest_distance_across_A": 2.95, "interface_dipole_eV": 0.75}, "standard_errors": {}, "definitions": {"electron_barrier_eV": "The substrate's conduction edge less the Fermi level.", "hole_barrier_eV": "The Fermi level less the substrate's valence edge.", "work_of_separation_J_per_m2": "The energy to part the interface into two relaxed slabs, with the film still strained.", "shortest_distance_across_A": "The shortest distance between an atom of the substrate and one of the film.", "interface_dipole_eV": "How far joining raises the film's levels against the substrate's, from where a common vacuum level puts them."}, "search": ["the learned potential PET-MAD, with D3's dispersion, relaxed 32 placings, and has a work of separation of 0.61 J/m² for this one", "CuGaO₂ ends, before relaxing and in one cell of its face, in O, CuGa at 0.5 Å, O at 1.1 Å, O at 2.5 Å", "NbSe₂ ends, before relaxing and in one cell of its face, in Se, Nb at 1.7 Å"], "other_endings": [], "bonding": "shortest distance across 2.95 Å (Se–Ga, the film's atom first); contacts within 1.17 times their covalent radii and 0.7 Å of both atoms' shortest: none", "structure": {"cell_A": [[-5.92, 0.0, 0.0], [-2.96, -11.953, 0.0], [0.0, 0.0, 46.08]], "symbols": "O Cu Ga O O Cu Ga O O Cu Ga O O Cu Ga O O Cu Ga O O Cu Ga O O Cu Ga O O Cu Ga O O Cu Ga O O Cu Ga O O Cu Ga O O Cu Ga O O Cu Ga O O Cu Ga O O Cu Ga O O Cu Ga O O Cu Ga O O Cu Ga O O Cu Ga O O Cu Ga O O Cu Ga O O Cu Ga O O Cu Ga O O Cu Ga O O Cu Ga O O Cu Ga O O Cu Ga O O Cu Ga O O Cu Ga O O Cu Ga O O Cu Ga O O Cu Ga O O Cu Ga O O Cu Ga O O Cu Ga O O Cu Ga O Se Nb Se Se Nb Se Se Nb Se Se Nb Se Se Nb Se Se Nb Se Se Nb Se Se Nb Se Se Nb Se Se Nb Se Se Nb Se Se Nb Se Se Nb Se Se Nb Se", "substrate_atoms": 144, "positions_from_the_learned_potential_A": [[-5.92, -4.12, 6.73], [-5.92, -5.89, 7.3], [-4.44, -3.11, 7.31], [-2.96, -1.75, 7.68], [-4.44, -3.36, 9.23], [-4.44, -5.14, 9.73], [-5.92, -2.13, 9.67], [-4.44, -0.94, 10.21], [-5.92, -2.62, 11.6], [-5.92, -4.4, 12.13], [-4.44, -1.41, 12.13], [-2.96, -0.2, 12.66], [-4.44, -1.89, 14.06], [-4.44, -3.67, 14.59], [-5.92, -0.68, 14.59], [-4.44, -5.44, 15.12], [-5.92, -1.16, 16.52], [-5.92, -2.93, 17.05], [-4.44, -5.92, 17.05], [-2.96, -4.71, 17.58], [-4.44, -0.43, 18.97], [-4.44, -2.2, 19.5], [-5.92, -5.19, 19.5], [-4.44, -3.97, 20.03], [-5.92, -5.67, 21.43], [-5.92, -1.47, 21.96], [-4.44, -4.45, 21.96], [-2.96, -3.25, 22.47], [-4.44, -4.92, 23.88], [-4.44, -0.72, 24.39], [-5.92, -3.71, 24.42], [-4.44, -2.51, 24.86], [-5.94, -4.1, 26.39], [-5.95, -5.91, 26.8], [-4.44, -2.81, 26.85], [-2.97, -1.7, 27.21], [-2.96, -4.12, 6.73], [-2.96, -5.89, 7.3], [-1.48, -3.11, 7.31], [-5.92, -1.75, 7.68], [-1.48, -3.36, 9.23], [-1.48, -5.14, 9.73], [-2.96, -2.13, 9.67], [-1.48, -0.94, 10.21], [-2.96, -2.62, 11.6], [-2.96, -4.4, 12.13], [-1.48, -1.41, 12.13], [-5.92, -0.2, 12.66], [-1.48, -1.89, 14.06], [-1.48, -3.67, 14.59], [-2.96, -0.68, 14.59], [-1.48, -5.44, 15.12], [-2.96, -1.16, 16.52], [-2.96, -2.93, 17.05], [-1.48, -5.92, 17.05], [-5.92, -4.71, 17.58], [-1.48, -0.43, 18.97], [-1.48, -2.2, 19.5], [-2.96, -5.19, 19.5], [-1.48, -3.97, 20.03], [-2.96, -5.67, 21.43], [-2.96, -1.47, 21.96], [-1.48, -4.45, 21.96], [-5.92, -3.25, 22.46], [-1.48, -4.92, 23.88], [-1.47, -0.71, 24.36], [-2.97, -3.71, 24.42], [-1.48, -2.49, 24.83], [-2.94, -4.1, 26.39], [-2.93, -5.9, 26.8], [-1.48, -2.74, 26.76], [-5.91, -1.7, 27.24], [-5.92, -10.1, 6.73], [-5.92, -11.87, 7.3], [-4.44, -9.09, 7.31], [-2.96, -7.72, 7.68], [-4.44, -9.34, 9.23], [-4.44, -11.11, 9.73], [-5.92, -8.1, 9.67], [-4.44, -6.92, 10.21], [-5.92, -8.6, 11.6], [-5.92, -10.37, 12.13], [-4.44, -7.39, 12.13], [-2.96, -6.17, 12.66], [-4.44, -7.87, 14.06], [-4.44, -9.64, 14.59], [-5.92, -6.65, 14.59], [-4.44, -11.42, 15.12], [-5.92, -7.13, 16.52], [-5.92, -8.91, 17.05], [-4.44, -11.9, 17.05], [-2.96, -10.68, 17.58], [-4.44, -6.4, 18.97], [-4.44, -8.18, 19.5], [-5.92, -11.16, 19.5], [-4.44, -9.95, 20.03], [-5.92, -11.64, 21.43], [-5.92, -7.44, 21.96], [-4.44, -10.43, 21.96], [-2.96, -9.22, 22.47], [-4.44, -10.89, 23.88], [-4.44, -6.7, 24.37], [-5.93, -9.69, 24.42], [-4.44, -8.48, 24.84], [-5.93, -10.07, 26.39], [-5.95, -11.88, 26.79], [-4.44, -8.76, 26.78], [-2.97, -7.68, 27.23], [-2.96, -10.1, 6.73], [-2.96, -11.87, 7.3], [-7.4, -9.09, 7.31], [-5.92, -7.72, 7.68], [-7.4, -9.34, 9.23], [-7.4, -11.11, 9.73], [-2.96, -8.1, 9.67], [-7.4, -6.92, 10.21], [-2.96, -8.6, 11.6], [-2.96, -10.37, 12.13], [-7.4, -7.39, 12.13], [-5.92, -6.17, 12.66], [-7.4, -7.87, 14.06], [-7.4, -9.64, 14.59], [-2.96, -6.65, 14.59], [-7.4, -11.42, 15.12], [-2.96, -7.13, 16.52], [-2.96, -8.91, 17.05], [-7.4, -11.9, 17.05], [-5.92, -10.68, 17.58], [-7.4, -6.4, 18.97], [-7.4, -8.18, 19.5], [-2.96, -11.16, 19.5], [-7.4, -9.95, 20.03], [-2.96, -11.64, 21.43], [-2.96, -7.44, 21.96], [-7.4, -10.43, 21.96], [-5.92, -9.22, 22.47], [-7.4, -10.9, 23.88], [-7.4, -6.69, 24.38], [-2.95, -9.69, 24.42], [-7.4, -8.47, 24.85], [-2.96, -10.08, 26.39], [-8.85, -11.88, 26.8], [-7.4, -8.75, 26.83], [-5.91, -7.68, 27.23], [-2.49, -0.12, 39.35], [-0.52, -0.12, 37.66], [-2.49, -0.12, 36.0], [-1.51, -1.85, 33.05], [-0.52, -0.12, 31.37], [-1.51, -1.86, 29.78], [-5.45, -1.83, 39.35], [-3.48, -1.83, 37.66], [-5.45, -1.83, 36.0], [-4.48, -3.56, 33.04], [-3.5, -1.82, 31.39], [-4.47, -3.53, 29.66], [-5.45, -5.24, 39.35], [-3.48, -5.24, 37.66], [-5.45, -5.24, 36.0], [-4.48, -6.95, 33.06], [-3.47, -5.25, 31.36], [-4.47, -6.95, 29.76], [-2.49, -3.54, 39.35], [-6.44, -3.54, 37.66], [-2.49, -3.54, 36.0], [-1.52, -5.26, 33.06], [-6.45, -3.58, 31.37], [-1.51, -5.27, 29.65], [-5.45, -8.66, 39.35], [-3.48, -8.66, 37.66], [-5.45, -8.66, 36.0], [-4.47, -10.39, 33.07], [-3.5, -8.67, 31.39], [-4.48, -10.36, 29.66], [-2.49, -6.95, 39.35], [-6.44, -6.95, 37.66], [-2.49, -6.95, 36.0], [-7.43, -8.68, 33.04], [-6.45, -6.96, 31.37], [-7.43, -8.72, 29.74], [-8.41, -10.37, 39.35], [-6.44, -10.37, 37.66], [-8.41, -10.37, 36.0], [-4.49, -0.14, 33.07], [-6.43, -10.41, 31.39], [-4.47, -0.12, 29.7]], "relaxed_positions_A": [[-5.92, -4.12, 6.73], [-5.92, -5.89, 7.3], [-4.44, -3.11, 7.31], [-2.96, -1.75, 7.68], [-4.44, -3.36, 9.23], [-4.44, -5.14, 9.73], [-5.92, -2.13, 9.67], [-4.44, -0.94, 10.21], [-5.92, -2.62, 11.6], [-5.92, -4.4, 12.13], [-4.44, -1.41, 12.13], [-2.96, -0.2, 12.66], [-4.44, -1.89, 14.06], [-4.44, -3.67, 14.59], [-5.92, -0.68, 14.59], [-4.44, -5.44, 15.12], [-5.92, -1.16, 16.52], [-5.92, -2.93, 17.05], [-4.44, -5.92, 17.05], [-2.96, -4.71, 17.58], [-4.44, -0.43, 18.97], [-4.44, -2.2, 19.5], [-5.92, -5.19, 19.5], [-4.44, -3.97, 20.03], [-5.92, -5.67, 21.43], [-5.92, -1.47, 21.96], [-4.44, -4.45, 21.96], [-2.96, -3.25, 22.47], [-4.44, -4.92, 23.89], [-4.44, -0.72, 24.37], [-5.92, -3.71, 24.41], [-4.44, -2.5, 24.86], [-5.93, -4.1, 26.39], [-5.92, -5.9, 26.8], [-4.44, -2.79, 26.83], [-2.97, -1.69, 27.22], [-2.96, -4.12, 6.73], [-2.96, -5.89, 7.3], [-1.48, -3.11, 7.31], [-5.92, -1.75, 7.68], [-1.48, -3.36, 9.23], [-1.48, -5.14, 9.73], [-2.96, -2.13, 9.67], [-1.48, -0.94, 10.21], [-2.96, -2.62, 11.6], [-2.96, -4.4, 12.13], [-1.48, -1.41, 12.13], [-5.92, -0.2, 12.66], [-1.48, -1.89, 14.06], [-1.48, -3.67, 14.59], [-2.96, -0.68, 14.59], [-1.48, -5.44, 15.12], [-2.96, -1.16, 16.52], [-2.96, -2.93, 17.05], [-1.48, -5.92, 17.05], [-5.92, -4.71, 17.58], [-1.48, -0.43, 18.97], [-1.48, -2.2, 19.5], [-2.96, -5.19, 19.5], [-1.48, -3.97, 20.03], [-2.96, -5.67, 21.43], [-2.96, -1.47, 21.96], [-1.48, -4.45, 21.96], [-5.92, -3.25, 22.47], [-1.48, -4.92, 23.89], [-1.48, -0.71, 24.34], [-2.96, -3.71, 24.41], [-1.48, -2.49, 24.83], [-2.95, -4.09, 26.39], [-2.96, -5.9, 26.8], [-1.48, -2.74, 26.76], [-5.91, -1.69, 27.24], [-5.92, -10.1, 6.73], [-5.92, -11.87, 7.3], [-4.44, -9.09, 7.31], [-2.96, -7.72, 7.68], [-4.44, -9.34, 9.23], [-4.44, -11.11, 9.73], [-5.92, -8.1, 9.67], [-4.44, -6.92, 10.21], [-5.92, -8.6, 11.6], [-5.92, -10.37, 12.13], [-4.44, -7.39, 12.13], [-2.96, -6.17, 12.66], [-4.44, -7.87, 14.06], [-4.44, -9.64, 14.59], [-5.92, -6.65, 14.59], [-4.44, -11.42, 15.12], [-5.92, -7.13, 16.52], [-5.92, -8.91, 17.05], [-4.44, -11.9, 17.05], [-2.96, -10.68, 17.58], [-4.44, -6.4, 18.97], [-4.44, -8.18, 19.5], [-5.92, -11.16, 19.5], [-4.44, -9.95, 20.03], [-5.92, -11.64, 21.43], [-5.92, -7.44, 21.96], [-4.44, -10.43, 21.96], [-2.96, -9.22, 22.47], [-4.44, -10.89, 23.89], [-4.44, -6.69, 24.36], [-5.92, -9.68, 24.41], [-4.44, -8.47, 24.84], [-5.92, -10.07, 26.39], [-5.93, -11.87, 26.79], [-4.44, -8.74, 26.77], [-2.97, -7.66, 27.23], [-2.96, -10.1, 6.73], [-2.96, -11.87, 7.3], [-7.4, -9.09, 7.31], [-5.92, -7.72, 7.68], [-7.4, -9.34, 9.23], [-7.4, -11.11, 9.73], [-2.96, -8.1, 9.67], [-7.4, -6.92, 10.21], [-2.96, -8.6, 11.6], [-2.96, -10.37, 12.13], [-7.4, -7.39, 12.13], [-5.92, -6.17, 12.66], [-7.4, -7.87, 14.06], [-7.4, -9.64, 14.59], [-2.96, -6.65, 14.59], [-7.4, -11.42, 15.12], [-2.96, -7.13, 16.52], [-2.96, -8.91, 17.05], [-7.4, -11.9, 17.05], [-5.92, -10.68, 17.58], [-7.4, -6.4, 18.97], [-7.4, -8.18, 19.5], [-2.96, -11.16, 19.5], [-7.4, -9.95, 20.03], [-2.96, -11.64, 21.43], [-2.96, -7.44, 21.96], [-7.4, -10.43, 21.96], [-5.92, -9.22, 22.47], [-7.4, -10.9, 23.89], [-7.4, -6.69, 24.36], [-2.96, -9.68, 24.41], [-7.4, -8.47, 24.85], [-2.96, -10.07, 26.39], [-8.87, -11.87, 26.8], [-7.4, -8.74, 26.81], [-5.91, -7.67, 27.23], [-2.51, -0.12, 39.47], [-0.53, -0.12, 37.78], [-2.51, -0.12, 36.12], [-1.51, -1.85, 33.1], [-0.57, -0.14, 31.42], [-1.52, -1.86, 29.79], [-5.47, -1.83, 39.47], [-3.49, -1.83, 37.78], [-5.47, -1.83, 36.12], [-4.47, -3.55, 33.07], [-3.48, -1.8, 31.43], [-4.47, -3.54, 29.72], [-5.47, -5.24, 39.47], [-3.49, -5.24, 37.78], [-5.47, -5.24, 36.12], [-4.49, -6.95, 33.1], [-3.47, -5.28, 31.41], [-4.49, -6.95, 29.77], [-2.51, -3.53, 39.47], [-6.45, -3.54, 37.78], [-2.51, -3.53, 36.12], [-1.52, -5.26, 33.1], [-6.44, -3.57, 31.42], [-1.51, -5.27, 29.69], [-5.47, -8.66, 39.47], [-3.49, -8.66, 37.78], [-5.47, -8.66, 36.12], [-4.46, -10.37, 33.09], [-3.49, -8.64, 31.43], [-4.47, -10.36, 29.69], [-2.51, -6.95, 39.47], [-6.45, -6.95, 37.78], [-2.51, -6.95, 36.12], [-7.43, -8.69, 33.07], [-6.47, -6.96, 31.42], [-7.43, -8.72, 29.76], [-8.43, -10.36, 39.47], [-6.45, -10.37, 37.78], [-8.43, -10.36, 36.12], [-4.5, -0.13, 33.1], [-6.41, -10.43, 31.42], [-4.48, -0.13, 29.73]], "largest_force_eV_per_A": 0.059}, "run_times": ["structure search with the learned potential PET-MAD and D3 (186 atoms): 310 s on 16 vCPUs (AMD EPYC).", "r²SCAN+rVV10 potentials and edges of a bulk crystal in our DFT code (4 atoms): 4 s on 16 vCPUs (AMD EPYC).", "HSE06 band edges of a bulk crystal in our DFT code (4 atoms): 13 s on 16 vCPUs (Intel Xeon).", "r²SCAN+rVV10 relaxation of a slab in our DFT code, 3 runs (42 to 186 atoms): 34 to 1,120 s each on 16 vCPUs (Intel Xeon).", "r²SCAN+rVV10 single point of a slab in our DFT code (186 atoms): 521 s on 60 vCPUs (Intel Xeon).", "r²SCAN+rVV10 single point of a slab in our DFT code, 2 runs (42 to 144 atoms): 70 to 454 s each on 16 vCPUs (Intel Xeon)."]}